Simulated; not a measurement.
{"material": "Fm-3m NiSi₂(111) on P4₂/mbc PdSe(100)", "family": "metals on semiconductors and insulators", "design": {"substrate": "PdSe", "film": "NiSi2", "fit": 1}, "method": "One abrupt interface between two stoichiometric slabs in vacuum, at 0 K, with the film strained to the substrate. Indices are on the axes of each space group's standard setting. Each crystal was relaxed beforehand in r²SCAN+rVV10 in VASP. The learned potential PET-MAD ranked its faces and endings, and with D3 chose the arrangement, and but for magnetic metals and some other magnets set the film's thinning and inner displacements and each slab's far face, which DFT holds as they are. r²SCAN+rVV10 in our DFT code (PAW, 480 eV, dipole correction) relaxed up to 6 Å on each side of the interface, and the same atoms of each slab alone, for up to three pairs of endings. The values are those of the pair with the highest work of separation less the cost of its two cuts, which is the potential's less what the bare slabs gain in DFT. Band edges are those of the unstrained bulk crystals in HSE06, plus any spin–orbit shift from r²SCAN in VASP, lined up by the atoms' potentials in each slab's middle, and followed to the interface along any field there.", "check_against_measurements": {"summary": "The barriers were compared with published measurements on 249 pairs, whatever face was measured and with a pair's two barriers related by its measured gap, and were 0.45 eV off for electrons and 0.53 for holes (root mean square), with the largest misses on wide gaps. Their differences between two substrates under one metal beat predicting none, though for electrons only narrowly without the gaps of over 5 eV, but those between two metals on one substrate didn't: they were 0.44 eV off against 0.38, though 70% of those measured at 0.2 eV or more had the right sign. The works were compared with those of 62 pairs, mostly from liquid drops on ceramics or glass and then raised by 28% (the median by which the solid metals' calculated surface energies exceed their liquids' measured surface tensions), and were 0.76 J/m² too high on average, most of all on nitrides, SiC and diamond, and their differences were worse than predicting none (1.04 against 0.54 J/m²). The dipole is unchecked. Where two metals' barriers were calculated to differ by 0.65 eV or more, the measured difference was typically a third of that, so a ranking of metals is the calculation's, and may not hold in real contacts. The 25 electron barriers that were calculated at 0.6 eV or less, with 1.5 eV or more for holes, were 0.5 eV too low on average. About a fifth of the library was added after this comparison: most of its magnets, ordered alloys and semimetals, every crystal of over 24 atoms, and those with Pr, Nd or a noble gas. Eleven electron barriers with those metals, seven of them Cr's, were then 0.77 eV off, or 0.43 without Cr on BN, which was 2.2 eV too low. Three more were stopped unfinished.", "properties": {"electron barrier": {"bar": "missed, with an error in a change of substrate of 0.63 eV, against a bar of 0.40 and 1.31 for predicting no change", "least_change_taken_as_resolved": "0.65 eV"}, "hole barrier": {"bar": "missed, with an error in a change of substrate of 0.80 eV, against a bar of 0.40 and 1.71 for predicting no change", "least_change_taken_as_resolved": "0.8 eV"}}, "failed": {"a barrier's change between two metals on one substrate": "an error of 0.44 eV, against a bar of 0.40 and 0.38 for predicting no change", "work of separation": "an error in a change of 1.04 J/m², against a bar of 0.45 and 0.54 for predicting no change"}}, "known_limit": "Against measurements of liquid metals on crystals with a gap, this method's works of separation did worse than predicting no change. They are those of ideal, clean faces, and can be many times the measured ones, above all on diamond, SiC and nitrides.", "warnings": ["Only those faces of PdSe that have small cells were tried, so it may have one of lower energy.", "Nothing tests how far the two crystals would react in time, or whether this interface could be grown. Other faces, endings or oxygen contents can give very different values."], "caution": "Some of these results are doubtful; see the notes after them.", "substrate": {"formula": "PdSe", "space_group": "P4_2/mbc", "lattice_lengths_A": [11.649, 11.649, 7.026], "face": "(100)", "cells_in_the_ending": 1, "outer_planes_before_relaxing": "Pd, Pd₂Se₄ at 0.7 Å, Pd₂ at 1.1 Å, Se₂ at 1.5 Å", "on_the_relaxed_bare_face": "each element's outermost atom lies at a depth of 0.0 Å for Se and 0.2 Å for Pd", "hse06_gap_eV": 0.91, "r2scan_rvv10_gap_without_spin_orbit_coupling_eV": 0.36, "spin_orbit_coupling_included": true, "bare_ionisation_energy_eV": 6.12, "bare_electron_affinity_eV": 5.21}, "film": {"formula": "NiSi2", "space_group": "Fm-3m", "lattice_lengths_A": [5.375, 5.375, 5.375], "face": "(111)", "cells_in_the_ending": 1, "outer_planes_before_relaxing": "Si, Ni at 0.8 Å, Si at 1.6 Å", "on_the_relaxed_bare_face": "each element's outermost atom lies at a depth of 0.0 Å for Si and 0.7 Å for Ni", "note": "The lattice lengths are the unstrained crystal's, and the bare levels the strained film's.", "bare_work_function_eV": 4.68}, "fit": "13 cells of NiSi₂(111) on 2 of PdSe(100), with [3-41] along [01-1], in 163.7 Å² and 348 atoms; the film is strained by +2.5% and −1.8% in the plane and −0.1% along its normal", "values": {"electron_barrier_eV": 0.17, "hole_barrier_eV": 0.74, "work_of_separation_J_per_m2": 1.73, "shortest_distance_across_A": 2.33, "interface_dipole_eV": -0.7}, "standard_errors": {"electron_barrier_eV": 0.2, "hole_barrier_eV": 0.2, "interface_dipole_eV": 0.2}, "definitions": {"electron_barrier_eV": "The substrate's conduction edge less the Fermi level.", "hole_barrier_eV": "The Fermi level less the substrate's valence edge.", "work_of_separation_J_per_m2": "The energy to part the interface into two relaxed slabs, with the film still strained.", "shortest_distance_across_A": "The shortest distance between an atom of the substrate and one of the film.", "interface_dipole_eV": "How far joining raises the film's levels against the substrate's, from where a common vacuum level puts them.", "standard_errors": "Rough allowances for tied endings, a field in a slab, charge in r²SCAN's bands or a semimetal's gap on the k-mesh. They aren't statistical, and leave out the method's own error."}, "search": ["the learned potential PET-MAD, with D3's dispersion, relaxed 32 placings of 2 pairs of endings, and has a work of separation of 1.97 J/m² for this one", "PdSe ends, before relaxing and in one cell of its face, in Pd, Pd₂Se₄ at 0.7 Å, Pd₂ at 1.1 Å, Se₂ at 1.5 Å", "NiSi₂ ends, before relaxing and in one cell of its face, in Si, Ni at 0.8 Å, Si at 1.6 Å"], "other_endings": ["in the same DFT with PdSe ending in Pd, Se₂ at 0.6 Å, Pd₂ at 1.1 Å, Pd₂Se₄ at 1.5 Å, which ranks 0.13 J/m² behind: electron barrier 0.23 eV, hole barrier 0.67 eV, dipole −0.61 eV and work of separation 1.67 J/m², with a bare ionisation energy of 5.96 eV for PdSe and Si–Se nearest across (its joined cell's furthest atom, of Pd, moved 0.91 Å; less sure, for states deep in a bare slab's gap)"], "bonding": "shortest distance across 2.33 Å (Si–Se, the film's atom first); contacts within 1.17 times their covalent radii and 0.7 Å of both atoms' shortest: Si–Se 4.3 per nm² at 2.33–2.54 Å, Si–Pd 10.4 per nm² at 2.33–2.92 Å, Ni–Pd 4.9 per nm² at 2.51–2.91 Å, Ni–Se 0.6 per nm² at 2.61 Å", "structure": {"cell_A": [[7.026, 11.649, 0.0], [-7.026, 11.649, 0.0], [0.0, 0.0, 48.0]], "symbols": "Pd Se Se Se Se Pd Pd Pd Pd Se Se Pd Pd Se Se Pd Pd Pd Pd Se Se Se Se Pd Pd Se Se Se Se Pd Pd Pd Pd Se Se Pd Pd Se Se Pd Pd Pd Pd Se Se Se Se Pd Pd Se Se Se Se Pd Pd Pd Pd Se Se Pd Pd Se Se Pd Pd Pd Pd Se Se Se Se Pd Pd Se Se Se Se Pd Pd Pd Pd Se Se Pd Pd Se Se Pd Pd Pd Pd Se Se Se Se Pd Pd Se Se Se Se Pd Pd Pd Pd Se Se Pd Pd Se Se Pd Pd Pd Pd Se Se Se Se Pd Pd Se Se Se Se Pd Pd Pd Pd Se Se Pd Pd Se Se Pd Pd Pd Pd Se Se Se Se Pd Pd Se Se Se Se Pd Pd Pd Pd Se Se Pd Pd Se Se Pd Pd Pd Pd Se Se Se Se Pd Pd Se Se Se Se Pd Pd Pd Pd Se Se Pd Pd Se Se Pd Pd Pd Pd Se Se Se Se Pd Si Ni Si Si Ni Si Si Ni Si Si Ni Si Si Ni Si Si Ni Si Si Ni Si Si Ni Si Si Ni Si Si Ni Si Si Ni Si Si Ni Si Si Ni Si Si Ni Si Si Ni Si Si Ni Si Si Ni Si Si Ni Si Si Ni Si Si Ni Si Si Ni Si Si Ni Si Si Ni Si Si Ni Si Si Ni Si Si Ni Si Si Ni Si Si Ni Si Si Ni Si Si Ni Si Si Ni Si Si Ni Si Si Ni Si Si Ni Si Si Ni Si Si Ni Si Si Ni Si Si Ni Si Si Ni Si Si Ni Si Si Ni Si Si Ni Si Si Ni Si Si Ni Si Si Ni Si Si Ni Si Si Ni Si Si Ni Si Si Ni Si Si Ni Si Si Ni Si Si Ni Si", "substrate_atoms": 192, "positions_from_the_learned_potential_A": [[0.0, 2.46, 7.24], [1.67, 4.37, 7.06], [-1.66, 16.02, 7.06], [5.42, 9.22, 7.32], [1.61, 9.21, 7.32], [-1.47, 18.46, 7.66], [1.48, 6.81, 7.66], [3.51, 10.69, 7.79], [-3.51, 14.55, 7.76], [-5.12, 12.74, 8.11], [-1.9, 12.73, 8.11], [0.01, 4.52, 8.96], [0.0, 9.86, 9.09], [1.95, 7.1, 9.97], [-1.95, 18.75, 9.97], [3.51, 9.01, 10.22], [-3.51, 16.94, 10.5], [-5.3, 12.95, 10.55], [-1.73, 12.95, 10.55], [-1.61, 15.41, 10.65], [1.61, 3.76, 10.66], [5.32, 10.52, 10.74], [1.7, 10.52, 10.74], [-0.0, 7.31, 11.42], [-0.0, 4.31, 12.41], [-5.27, 12.77, 13.01], [-1.76, 12.77, 13.01], [1.58, 7.89, 13.17], [-1.58, 19.54, 13.17], [5.27, 10.33, 13.2], [1.76, 10.33, 13.2], [3.51, 6.35, 13.4], [-3.51, 14.35, 13.55], [-1.93, 16.19, 13.95], [1.93, 4.54, 13.95], [0.0, 1.66, 14.59], [-0.0, 7.48, 15.02], [5.09, 10.37, 15.65], [1.93, 10.37, 15.65], [3.51, 8.52, 16.05], [-3.51, 12.17, 16.2], [1.76, 4.51, 16.4], [-1.76, 16.16, 16.4], [-5.44, 13.71, 16.43], [-1.58, 13.71, 16.43], [-1.76, 18.6, 16.59], [1.76, 6.95, 16.59], [0.0, 10.14, 17.19], [-0.0, 1.51, 18.24], [1.76, 4.7, 18.84], [-1.76, 16.35, 18.84], [5.44, 9.59, 18.99], [1.58, 9.59, 18.99], [-1.76, 18.79, 19.03], [1.76, 7.14, 19.03], [3.51, 11.12, 19.23], [-3.51, 14.78, 19.37], [-5.09, 12.93, 19.78], [-1.93, 12.93, 19.78], [0.0, 4.16, 20.41], [0.0, 9.99, 20.84], [1.93, 7.1, 21.47], [-1.93, 18.75, 21.47], [3.51, 8.95, 21.88], [-3.51, 16.95, 22.02], [-5.27, 12.96, 22.22], [-1.76, 12.96, 22.22], [-1.58, 15.41, 22.26], [1.58, 3.76, 22.26], [5.27, 10.52, 22.41], [1.76, 10.52, 22.41], [0.0, 7.34, 23.01], [0.0, 4.3, 24.07], [-5.33, 12.78, 24.71], [-1.86, 12.74, 24.65], [1.66, 7.86, 24.71], [-1.49, 19.5, 24.85], [5.33, 10.3, 24.79], [1.75, 10.29, 24.81], [3.58, 6.32, 25.04], [-3.55, 14.36, 25.22], [-1.89, 16.18, 25.69], [1.93, 4.58, 25.63], [-0.07, 1.68, 26.35], [0.07, 7.4, 26.51], [5.2, 10.35, 27.16], [1.98, 10.26, 27.22], [3.68, 8.54, 27.63], [-3.6, 12.17, 27.91], [2.08, 4.66, 28.24], [-1.82, 16.26, 28.41], [-5.43, 13.86, 28.06], [-1.79, 13.82, 28.03], [-1.48, 18.72, 28.21], [1.86, 7.03, 28.06], [0.65, 10.21, 29.44], [0.0, 14.11, 7.24], [1.67, 16.02, 7.06], [-1.66, 4.37, 7.06], [-1.61, 9.22, 7.32], [-5.41, 9.21, 7.32], [-1.47, 6.81, 7.66], [1.48, 18.45, 7.66], [-3.51, 10.69, 7.79], [3.52, 14.55, 7.76], [1.91, 12.74, 8.11], [5.13, 12.73, 8.11], [0.01, 16.17, 8.96], [0.0, 21.51, 9.09], [1.95, 18.75, 9.97], [-1.95, 7.1, 9.97], [-3.51, 9.01, 10.22], [3.51, 16.94, 10.5], [1.73, 12.95, 10.55], [5.3, 12.95, 10.55], [-1.61, 3.76, 10.65], [1.61, 15.4, 10.66], [-1.7, 10.52, 10.74], [-5.33, 10.52, 10.74], [-0.0, 18.96, 11.42], [0.0, 15.96, 12.41], [1.76, 12.77, 13.01], [5.27, 12.77, 13.01], [1.58, 19.54, 13.17], [-1.58, 7.89, 13.17], [-1.76, 10.33, 13.2], [-5.27, 10.33, 13.2], [-3.51, 6.35, 13.4], [3.51, 14.35, 13.55], [-1.93, 4.54, 13.95], [1.93, 16.19, 13.95], [-0.0, 13.31, 14.59], [0.0, 19.13, 15.02], [-1.93, 10.37, 15.65], [-5.09, 10.37, 15.65], [-3.51, 8.52, 16.05], [3.51, 12.17, 16.2], [1.76, 16.16, 16.4], [-1.76, 4.51, 16.4], [1.58, 13.71, 16.43], [5.44, 13.71, 16.43], [-1.76, 6.95, 16.59], [1.76, 18.6, 16.59], [0.0, 21.78, 17.19], [0.0, 13.16, 18.24], [1.76, 16.35, 18.84], [-1.76, 4.7, 18.84], [-1.58, 9.59, 18.99], [-5.44, 9.59, 18.99], [-1.76, 7.14, 19.03], [1.76, 18.79, 19.03], [-3.51, 11.12, 19.23], [3.51, 14.78, 19.37], [1.93, 12.93, 19.78], [5.09, 12.93, 19.78], [0.0, 15.81, 20.41], [0.0, 21.64, 20.84], [1.93, 18.75, 21.47], [-1.93, 7.1, 21.47], [-3.51, 8.95, 21.88], [3.51, 16.95, 22.02], [1.76, 12.96, 22.22], [5.27, 12.96, 22.22], [-1.58, 3.76, 22.26], [1.58, 15.41, 22.26], [-1.76, 10.52, 22.41], [-5.27, 10.52, 22.41], [0.0, 18.99, 23.01], [-0.01, 15.92, 24.08], [1.68, 12.73, 24.67], [5.28, 12.75, 24.67], [1.7, 19.51, 24.72], [-1.63, 7.83, 24.81], [-1.91, 10.28, 24.87], [-5.14, 10.3, 24.85], [-3.51, 6.22, 25.0], [3.47, 14.26, 25.19], [-1.94, 4.44, 25.58], [1.87, 16.08, 25.64], [-0.11, 13.09, 26.28], [0.23, 19.07, 26.59], [-1.79, 10.55, 27.33], [-4.96, 10.2, 27.33], [-3.13, 8.77, 28.54], [3.58, 12.03, 27.81], [1.72, 15.81, 28.32], [-2.39, 4.39, 28.09], [1.56, 13.4, 28.04], [5.31, 13.7, 28.27], [-1.5, 6.75, 28.2], [2.15, 18.28, 27.96], [0.03, 22.1, 28.71], [1.3, 20.24, 40.94], [0.74, 18.13, 40.18], [-0.91, 19.6, 39.47], [0.75, 18.14, 37.9], [-0.89, 19.62, 37.11], [1.25, 20.2, 36.36], [-0.92, 19.63, 34.81], [1.24, 20.22, 34.09], [0.68, 18.1, 33.38], [1.23, 20.22, 31.77], [0.63, 18.13, 31.17], [-0.97, 19.54, 30.33], [-3.03, 11.27, 40.94], [-3.59, 9.17, 40.18], [-5.23, 10.64, 39.47], [-3.57, 9.18, 37.9], [-5.21, 10.66, 37.11], [-3.07, 11.24, 36.36], [-5.21, 10.68, 34.8], [-3.06, 11.24, 34.06], [-3.64, 9.13, 33.31], [-2.99, 11.2, 31.71], [-3.69, 9.12, 31.07], [-5.29, 10.6, 30.28], [-0.32, 13.96, 40.94], [-0.89, 11.86, 40.18], [-2.53, 13.33, 39.47], [-0.87, 11.87, 37.9], [-2.51, 13.35, 37.11], [-0.37, 13.93, 36.36], [-2.51, 13.35, 34.79], [-0.36, 13.93, 34.0], [-0.9, 11.81, 33.27], [-0.36, 13.96, 31.62], [-0.87, 11.76, 31.03], [-2.44, 13.21, 30.2], [0.22, 0.52, 40.94], [-0.35, 21.71, 40.18], [5.04, 11.54, 39.47], [-0.33, 21.72, 37.9], [5.05, 11.55, 37.11], [0.17, 0.48, 36.36], [5.04, 11.58, 34.78], [0.16, 0.51, 34.03], [-0.42, 21.68, 33.32], [0.19, 0.49, 31.68], [-0.45, 21.64, 31.12], [5.04, 11.41, 30.05], [-4.11, 14.86, 40.94], [-4.67, 12.75, 40.18], [0.72, 2.58, 39.47], [-4.66, 12.76, 37.9], [0.73, 2.59, 37.11], [-4.15, 14.82, 36.36], [0.73, 2.6, 34.79], [-4.16, 14.84, 34.01], [-4.69, 12.71, 33.29], [-4.16, 14.84, 31.64], [-4.61, 12.67, 31.04], [0.79, 2.5, 30.23], [-1.4, 17.55, 40.94], [-1.97, 15.44, 40.18], [-3.61, 16.92, 39.47], [-1.95, 15.45, 37.9], [-3.59, 16.93, 37.11], [-1.45, 17.51, 36.36], [-3.61, 16.93, 34.8], [-1.47, 17.51, 34.08], [-2.01, 15.41, 33.26], [-1.49, 17.51, 31.75], [-2.02, 15.41, 30.99], [-3.61, 16.87, 30.12], [-0.86, 4.11, 40.94], [5.6, 13.65, 40.18], [3.96, 15.12, 39.47], [5.61, 13.66, 37.9], [3.97, 15.14, 37.11], [-0.91, 4.07, 36.36], [3.98, 15.13, 34.78], [-0.92, 4.06, 34.0], [5.56, 13.61, 33.15], [-0.98, 4.09, 31.61], [5.6, 13.6, 30.8], [3.81, 15.28, 30.14], [1.84, 6.79, 40.94], [1.28, 4.69, 40.18], [-0.37, 6.16, 39.47], [1.29, 4.7, 37.9], [-0.35, 6.18, 37.11], [1.79, 6.76, 36.36], [-0.36, 6.16, 34.8], [1.77, 6.74, 34.06], [1.22, 4.65, 33.2], [1.75, 6.75, 31.71], [1.16, 4.66, 30.89], [-0.47, 6.23, 30.24], [4.54, 9.48, 40.94], [3.98, 7.38, 40.18], [2.34, 8.85, 39.47], [3.99, 7.39, 37.9], [2.35, 8.87, 37.11], [4.49, 9.45, 36.36], [2.35, 8.86, 34.81], [4.46, 9.46, 34.06], [3.91, 7.34, 33.33], [4.42, 9.44, 31.67], [3.87, 7.3, 31.11], [2.3, 8.53, 29.94], [-1.95, 7.69, 40.94], [-2.51, 5.58, 40.18], [-4.15, 7.06, 39.47], [-2.49, 5.6, 37.9], [-4.13, 7.07, 37.11], [-1.99, 7.65, 36.36], [-4.14, 7.08, 34.81], [-2.0, 7.66, 34.08], [-2.56, 5.55, 33.31], [-1.98, 7.68, 31.75], [-2.63, 5.61, 31.08], [2.71, 18.73, 30.2], [0.76, 10.38, 40.94], [0.2, 8.27, 40.18], [-1.45, 9.75, 39.47], [0.21, 8.28, 37.9], [-1.43, 9.76, 37.11], [0.71, 10.34, 36.36], [-1.42, 9.77, 34.81], [0.73, 10.35, 34.12], [0.16, 8.25, 33.32], [0.78, 10.34, 31.84], [0.14, 8.26, 31.1], [-1.6, 9.63, 30.14], [3.46, 13.07, 40.94], [2.9, 10.96, 40.18], [1.26, 12.43, 39.47], [2.91, 10.97, 37.9], [1.27, 12.45, 37.11], [3.41, 13.03, 36.36], [1.29, 12.47, 34.79], [3.41, 13.04, 33.95], [2.86, 10.92, 33.2], [3.41, 13.09, 31.53], [2.87, 10.95, 30.89], [1.19, 12.48, 30.17], [2.38, 16.65, 40.94], [1.82, 14.55, 40.18], [0.17, 16.02, 39.47], [1.83, 14.56, 37.9], [0.19, 16.04, 37.11], [2.33, 16.61, 36.36], [0.18, 16.02, 34.8], [2.33, 16.61, 34.07], [1.78, 14.53, 33.21], [2.28, 16.7, 31.73], [1.75, 14.64, 30.92], [0.07, 16.17, 30.05]], "relaxed_positions_A": [[0.0, 2.46, 7.24], [1.67, 4.37, 7.06], [-1.66, 16.02, 7.06], [5.42, 9.22, 7.32], [1.61, 9.21, 7.32], [-1.47, 18.46, 7.66], [1.48, 6.81, 7.66], [3.51, 10.69, 7.79], [-3.51, 14.55, 7.76], [-5.12, 12.74, 8.11], [-1.9, 12.73, 8.11], [0.01, 4.52, 8.96], [0.0, 9.86, 9.09], [1.95, 7.1, 9.97], [-1.95, 18.75, 9.97], [3.51, 9.01, 10.22], [-3.51, 16.94, 10.5], [-5.3, 12.95, 10.55], [-1.73, 12.95, 10.55], [-1.61, 15.41, 10.65], [1.61, 3.76, 10.66], [5.32, 10.52, 10.74], [1.7, 10.52, 10.74], [-0.0, 7.31, 11.42], [0.0, 4.31, 12.41], [-5.27, 12.77, 13.01], [-1.76, 12.77, 13.01], [1.58, 7.89, 13.17], [-1.58, 19.54, 13.17], [5.27, 10.33, 13.2], [1.76, 10.33, 13.2], [3.51, 6.35, 13.4], [-3.51, 14.35, 13.55], [-1.93, 16.19, 13.95], [1.93, 4.54, 13.95], [0.0, 1.66, 14.59], [0.0, 7.48, 15.02], [5.09, 10.37, 15.65], [1.93, 10.37, 15.65], [3.51, 8.52, 16.05], [-3.51, 12.17, 16.2], [1.76, 4.51, 16.4], [-1.76, 16.16, 16.4], [-5.44, 13.71, 16.43], [-1.58, 13.71, 16.43], [-1.76, 18.6, 16.59], [1.76, 6.95, 16.59], [0.0, 10.14, 17.19], [0.0, 1.51, 18.24], [1.76, 4.7, 18.84], [-1.76, 16.35, 18.84], [5.44, 9.59, 18.99], [1.58, 9.59, 18.99], [-1.76, 18.79, 19.03], [1.76, 7.14, 19.03], [3.51, 11.12, 19.23], [-3.51, 14.78, 19.37], [-5.09, 12.93, 19.78], [-1.93, 12.93, 19.78], [0.0, 4.16, 20.41], [0.0, 9.99, 20.84], [1.93, 7.1, 21.47], [-1.93, 18.75, 21.47], [3.51, 8.95, 21.88], [-3.51, 16.95, 22.02], [-5.27, 12.96, 22.22], [-1.76, 12.96, 22.22], [-1.58, 15.41, 22.26], [1.58, 3.76, 22.26], [5.27, 10.52, 22.41], [1.76, 10.52, 22.41], [0.0, 7.34, 23.01], [-0.0, 4.3, 24.06], [-5.33, 12.79, 24.72], [-1.87, 12.75, 24.65], [1.65, 7.85, 24.73], [-1.51, 19.5, 24.85], [5.24, 10.3, 24.8], [1.77, 10.29, 24.81], [3.57, 6.31, 25.06], [-3.55, 14.38, 25.26], [-1.89, 16.19, 25.7], [1.92, 4.57, 25.67], [-0.09, 1.73, 26.37], [0.05, 7.34, 26.52], [5.13, 10.35, 27.18], [1.9, 10.23, 27.22], [3.62, 8.53, 27.69], [-3.67, 12.08, 28.01], [2.06, 4.62, 28.26], [-1.8, 16.23, 28.42], [-5.48, 13.84, 28.14], [-1.86, 13.8, 28.01], [-1.51, 18.72, 28.23], [1.83, 7.0, 28.1], [0.67, 10.2, 29.49], [0.0, 14.11, 7.24], [1.67, 16.02, 7.06], [-1.66, 4.37, 7.06], [-1.61, 9.22, 7.32], [-5.41, 9.21, 7.32], [-1.47, 6.81, 7.66], [1.48, 18.45, 7.66], [-3.51, 10.69, 7.79], [3.52, 14.55, 7.76], [1.91, 12.74, 8.11], [5.13, 12.73, 8.11], [0.01, 16.17, 8.96], [0.0, 21.51, 9.09], [1.95, 18.75, 9.97], [-1.95, 7.1, 9.97], [-3.51, 9.01, 10.22], [3.51, 16.94, 10.5], [1.73, 12.95, 10.55], [5.3, 12.95, 10.55], [-1.61, 3.76, 10.65], [1.61, 15.4, 10.66], [-1.7, 10.52, 10.74], [-5.33, 10.52, 10.74], [-0.0, 18.96, 11.42], [0.0, 15.96, 12.41], [1.76, 12.77, 13.01], [5.27, 12.77, 13.01], [1.58, 19.54, 13.17], [-1.58, 7.89, 13.17], [-1.76, 10.33, 13.2], [-5.27, 10.33, 13.2], [-3.51, 6.35, 13.4], [3.51, 14.35, 13.55], [-1.93, 4.54, 13.95], [1.93, 16.19, 13.95], [0.0, 13.31, 14.59], [0.0, 19.13, 15.02], [-1.93, 10.37, 15.65], [-5.09, 10.37, 15.65], [-3.51, 8.52, 16.05], [3.51, 12.17, 16.2], [1.76, 16.16, 16.4], [-1.76, 4.51, 16.4], [1.58, 13.71, 16.43], [5.44, 13.71, 16.43], [-1.76, 6.95, 16.59], [1.76, 18.6, 16.59], [0.0, 21.78, 17.19], [0.0, 13.16, 18.24], [1.76, 16.35, 18.84], [-1.76, 4.7, 18.84], [-1.58, 9.59, 18.99], [-5.44, 9.59, 18.99], [-1.76, 7.14, 19.03], [1.76, 18.79, 19.03], [-3.51, 11.12, 19.23], [3.51, 14.78, 19.37], [1.93, 12.93, 19.78], [5.09, 12.93, 19.78], [0.0, 15.81, 20.41], [0.0, 21.64, 20.84], [1.93, 18.75, 21.47], [-1.93, 7.1, 21.47], [-3.51, 8.95, 21.88], [3.51, 16.95, 22.02], [1.76, 12.96, 22.22], [5.27, 12.96, 22.22], [-1.58, 3.76, 22.26], [1.58, 15.41, 22.26], [-1.76, 10.52, 22.41], [-5.27, 10.52, 22.41], [0.0, 18.99, 23.01], [-0.01, 15.94, 24.09], [1.68, 12.73, 24.68], [5.27, 12.76, 24.68], [1.69, 19.51, 24.73], [-1.64, 7.84, 24.81], [-1.95, 10.3, 24.85], [-5.15, 10.32, 24.86], [-3.51, 6.23, 24.98], [3.47, 14.28, 25.24], [-1.94, 4.47, 25.57], [1.87, 16.12, 25.65], [-0.13, 13.1, 26.3], [0.2, 19.07, 26.61], [-1.86, 10.55, 27.29], [-5.01, 10.13, 27.32], [-3.13, 8.74, 28.56], [3.49, 12.03, 27.78], [1.71, 15.83, 28.3], [-2.39, 4.3, 28.07], [1.5, 13.42, 28.09], [5.26, 13.63, 28.26], [-1.52, 6.68, 28.24], [2.12, 18.27, 28.03], [-0.01, 22.13, 28.71], [1.34, 20.31, 41.0], [0.78, 18.2, 40.24], [-0.87, 19.67, 39.53], [0.79, 18.21, 37.96], [-0.85, 19.69, 37.17], [1.29, 20.27, 36.42], [-0.89, 19.65, 34.86], [1.26, 20.24, 34.14], [0.69, 18.13, 33.4], [1.24, 20.2, 31.79], [0.62, 18.12, 31.18], [-0.97, 19.53, 30.37], [-2.99, 11.35, 41.0], [-3.55, 9.24, 40.24], [-5.19, 10.71, 39.53], [-3.53, 9.25, 37.96], [-5.17, 10.73, 37.17], [-3.03, 11.31, 36.42], [-5.2, 10.71, 34.85], [-3.04, 11.27, 34.12], [-3.62, 9.16, 33.35], [-3.0, 11.21, 31.75], [-3.69, 9.14, 31.12], [-5.27, 10.59, 30.27], [-0.28, 14.03, 41.0], [-0.85, 11.93, 40.24], [-2.49, 13.4, 39.53], [-0.83, 11.94, 37.96], [-2.47, 13.42, 37.17], [-0.33, 14.0, 36.42], [-2.49, 13.39, 34.83], [-0.33, 13.96, 34.04], [-0.89, 11.83, 33.32], [-0.34, 13.95, 31.64], [-0.87, 11.76, 31.09], [-2.43, 13.19, 30.23], [0.26, 0.59, 41.0], [-0.31, 21.78, 40.24], [5.08, 11.61, 39.53], [-0.29, 21.8, 37.96], [5.1, 11.63, 37.17], [0.21, 0.56, 36.42], [5.07, 11.61, 34.83], [0.19, 0.54, 34.06], [-0.39, 21.7, 33.35], [0.19, 0.47, 31.69], [-0.43, 21.63, 31.14], [5.04, 11.39, 30.14], [-4.07, 14.93, 41.0], [-4.63, 12.82, 40.24], [0.76, 2.65, 39.53], [-4.62, 12.84, 37.96], [0.77, 2.67, 37.17], [-4.11, 14.89, 36.42], [0.75, 2.64, 34.84], [-4.13, 14.86, 34.06], [-4.66, 12.74, 33.31], [-4.15, 14.83, 31.67], [-4.62, 12.68, 31.06], [0.75, 2.51, 30.3], [-1.36, 17.62, 41.0], [-1.93, 15.51, 40.24], [-3.57, 16.99, 39.53], [-1.91, 15.52, 37.96], [-3.55, 17.0, 37.17], [-1.41, 17.58, 36.42], [-3.59, 16.96, 34.86], [-1.45, 17.53, 34.13], [-1.98, 15.42, 33.27], [-1.48, 17.49, 31.78], [-2.01, 15.39, 31.0], [-3.61, 16.85, 30.16], [-0.82, 4.18, 41.0], [5.64, 13.72, 40.24], [4.0, 15.19, 39.53], [5.65, 13.73, 37.96], [4.01, 15.21, 37.17], [-0.87, 4.14, 36.42], [3.99, 15.16, 34.83], [-0.89, 4.08, 34.04], [5.58, 13.64, 33.19], [-0.99, 4.09, 31.63], [5.58, 13.59, 30.85], [3.87, 15.29, 30.18], [1.88, 6.87, 41.0], [1.32, 4.76, 40.24], [-0.33, 6.23, 39.53], [1.33, 4.77, 37.96], [-0.31, 6.25, 37.17], [1.83, 6.83, 36.42], [-0.35, 6.19, 34.85], [1.78, 6.77, 34.11], [1.24, 4.67, 33.24], [1.76, 6.74, 31.74], [1.17, 4.65, 30.95], [-0.49, 6.23, 30.29], [4.58, 9.55, 41.0], [4.02, 7.45, 40.24], [2.38, 8.92, 39.53], [4.03, 7.46, 37.96], [2.39, 8.94, 37.17], [4.53, 9.52, 36.42], [2.37, 8.89, 34.86], [4.49, 9.48, 34.11], [3.93, 7.35, 33.35], [4.43, 9.41, 31.71], [3.88, 7.27, 31.12], [2.33, 8.56, 30.04], [-1.9, 7.76, 41.0], [-2.47, 5.66, 40.24], [-4.11, 7.13, 39.53], [-2.45, 5.67, 37.96], [-4.09, 7.15, 37.17], [-1.95, 7.72, 36.42], [-4.12, 7.11, 34.86], [-1.98, 7.7, 34.14], [-2.54, 5.59, 33.38], [-1.99, 7.7, 31.79], [-2.64, 5.62, 31.16], [2.75, 18.73, 30.27], [0.8, 10.45, 41.0], [0.24, 8.34, 40.24], [-1.41, 9.82, 39.53], [0.25, 8.36, 37.96], [-1.39, 9.83, 37.17], [0.75, 10.41, 36.42], [-1.4, 9.81, 34.87], [0.76, 10.38, 34.18], [0.17, 8.28, 33.37], [0.77, 10.33, 31.89], [0.14, 8.24, 31.16], [-1.59, 9.63, 30.15], [3.5, 13.14, 41.0], [2.94, 11.03, 40.24], [1.3, 12.51, 39.53], [2.95, 11.04, 37.96], [1.31, 12.52, 37.17], [3.45, 13.1, 36.42], [1.31, 12.51, 34.84], [3.44, 13.07, 33.99], [2.88, 10.94, 33.24], [3.41, 13.06, 31.56], [2.87, 10.92, 30.96], [1.2, 12.45, 30.21], [2.42, 16.72, 41.0], [1.86, 14.62, 40.24], [0.21, 16.09, 39.53], [1.87, 14.63, 37.96], [0.23, 16.11, 37.17], [2.37, 16.68, 36.42], [0.2, 16.06, 34.86], [2.34, 16.64, 34.12], [1.8, 14.56, 33.23], [2.27, 16.68, 31.76], [1.77, 14.6, 30.93], [0.1, 16.13, 30.11]], "largest_force_eV_per_A": 0.06}, "notes_on_the_results": {"warnings": ["The Fermi level has reached r²SCAN's own conduction band, whose carriers hold it back, so the barriers are less sure. The edges are read just behind the relaxed atoms.", "The crystals have begun to react or mix, and the values include that. These atoms have lost at least half of their shortest bonds to their own crystal, and are bonded to the other: 1 Pd of PdSe (from Se to Si)."]}, "run_times": ["structure search with the learned potential PET-MAD and D3 (348 atoms): 1,239 s on 16 vCPUs (AMD EPYC).", "r²SCAN+rVV10 potentials and edges of a bulk crystal in our DFT code (48 atoms): 15 s on 16 vCPUs (AMD EPYC).", "HSE06 band edges of a bulk crystal in our DFT code (48 atoms): 32 s on 60 vCPUs (AMD EPYC).", "r²SCAN+rVV10 relaxation of a slab in our DFT code, 2 runs (348 atoms): 1,365 to 2,729 s each on 60 vCPUs (AMD EPYC, Intel Xeon).", "r²SCAN+rVV10 single point of a slab in our DFT code, 2 runs (348 atoms): 359 to 373 s each on 60 vCPUs (AMD EPYC).", "r²SCAN+rVV10 relaxation of a slab in our DFT code, 3 runs (156 to 192 atoms): 360 to 1,724 s each on 16 vCPUs (Intel Xeon).", "r²SCAN+rVV10 single point of a slab in our DFT code, 3 runs (156 to 192 atoms): 87 to 558 s each on 16 vCPUs (Intel Xeon).", "r²SCAN+rVV10 relaxation of a slab in our DFT code, with no result as it stopped with an error, 4 runs: 575 to 949 s each on 16 vCPUs (Intel Xeon).", "r²SCAN+rVV10 single point of a slab in our DFT code, with no result as it stopped with an error, 4 runs: 665 to 879 s each on 16 vCPUs (Intel Xeon)."]}